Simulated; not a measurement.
{"formula": "Zr3Rh9Sn3Si2", "space_group": "P-62m", "property": "Bader charges", "method": {"name": "r²SCAN, with Bader's analysis of the density", "program": "our DFT code", "known_error": "In our tests on over 100 crystals, our DFT code's and VASP's mean charges of an element differed by 0.01 e in the median, and by about 0.3 e at most, in perchlorates, where our DFT code's match a calculation with all the electrons."}, "notes": ["Sites are numbered by element in the order of the structure's list, and are given only where an element's atoms differ by 0.05 e or more.", "A Bader charge is not an oxidation state: in a salt it's usually smaller, and in an alloy it also counts how the atoms share the space.", "Our own script averages the atoms' charges, and gives any maximum of the density on a bond between two like atoms of a non-metal or metalloid to those atoms.", "Electrons between the atoms, as in an electride, count as an atom's unless the density has a maximum there.", "The values leave out spin–orbit coupling."], "structure": {"cell": {"a": 9.543, "c": 3.497}, "sites": [["Zr", "3f", 0.4021, 0, 0], ["Rh", "3g", 0.186, 0, 0.5], ["Rh", "6k", 0.1795, 0.6945, 0.5], ["Sn", "3f", 0.7644, 0, 0], ["Si", "2c", "1/3", "2/3", 0]], "relaxed_in": "r²SCAN", "starting_structure": "a guess, made by putting other elements into another crystal's structure, and relaxing or resizing it with learned potentials"}, "values": {"mean_charges_e": {"Zr": 1.8, "Rh": -0.94, "Sn": 0.56, "Si": 0.68}, "charges_of_unlike_sites_e": {"Rh1": -0.89, "Rh2": -0.96}, "mean_basin_volumes_Å3": {"Zr": 13.3, "Rh": 18.3, "Sn": 16.6, "Si": 10.5}}, "ground_state": {"method": "r²SCAN", "program": "our DFT code", "energy_above_hull_meV_per_atom": 20, "magnetic_order": "none"}, "run_times": {"this_property": ["Our DFT code, r²SCAN single point with Bader charges (17 atoms, 378 k-points): 2.9 min on 4 vCPUs (Intel Xeon)."]}}